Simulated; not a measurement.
{"property": "nucleation of a metal on a surface: a small cluster", "metal": "Re", "atoms": 2, "substrate": "Si(100)-(2×1), with one H on each dimer atom", "series": ["Re clusters on Si(100)-(2×1), with one H on each dimer atom, by the number of atoms", "Clusters of 2 atoms on Si(100)-(2×1), with one H on each dimer atom, by the metal", "Clusters of 2 Re atoms, by the substrate"], "slab": "The slab was cut from the bulk crystal, with 7 atomic layers and an H-capped back. The lowest 2 layers and their H are held. Its cell has 80 atoms. This is the flat monohydride, whereas a wafer that was last cleaned in HF is rougher and richer in H.", "method": "Plane-wave PAW DFT, with a dipole correction, a 2×2 k-mesh shifted off Γ and 0.03 eV of Gaussian smearing, from which the energies are extrapolated to none. r²SCAN+rVV10 (cutoff 510 eV) chose the structures. PBEsol (510 eV) and rev-vdW-DF2 (510 eV) relaxed those again wherever they give a value, with no wider search. All are on r²SCAN+rVV10's lattice. HSE06+D3(BJ) (510 eV) gives single points on r²SCAN+rVV10's structures. In the DFT code each final energy had a search for lower electronic states with collinear spins, which doesn't try every magnetic order. There is no spin–orbit, zero-point or thermal term, and no vibrations were calculated. The free atom is in each method's lowest state, which needn't be the real atom's.", "search": "The learned potentials PET-MAD-S v1.6.0 and PET-OMat-S v1.0.0 (with D3) and a third one relaxed 486 random, grown and altered starts, some of them as deep as the lone adatom, and any that split or came within 4.3 Å of its periodic image was dropped. r²SCAN+rVV10 at 450 eV on a 1×1 k-mesh shifted off Γ began to relax 16 of their low structures, and went on with 2, of which 1 had the full settings. A potential also chose some of the relaxations' steps, but every structure here ends on DFT's own forces (at most 0.06 eV/Å, or 0.08 in the other relaxed methods). The lone adatom was relaxed from a structure that another search had found.", "definitions": "On the learned potentials most of this metal's clusters break bonds of this surface, so flat and heaped ones aren't compared. The energies are of the lowest structure that was met by relaxing clusters onto the surface, and include any reaction, so the binding against free atoms is only a lower bound. A positive binding is a gain.", "known_errors": "This method missed our own marks against measurements. In r²SCAN+rVV10, dimers' binding on metals had a median error of 47% (0.09 eV; always guessing the measured median gives 34%), too strong in 6 of 14, with the right sign in 10 of 11 changes over 0.1 eV. Lone atoms' binding, nearly all on metals, had a median error of 26% (0.53 eV; always guessing the measured median gives 15%), too strong in 21 of 26, with the right sign in 48 of 62 changes over 0.1 eV. Whether the flat cluster of six is the lower gave the observed wetting in 50 of 59 pairs, and wrongly said 'wets' in 9 and 'does not wet' in 0, while guessing that metals alone are wetted gets 50. No nitride, silica or passivated face was among these. A search of twice the effort from another seed, on 5 random pairs of this sort, ended over 0.1 eV lower for 3 of 10 structures and as much higher for 1 (by at most 0.6 eV, or 4% of that one's binding against free atoms).", "doubts": ["Some of these results are doubtful; see the notes after them."], "energies_eV": {"binding per atom, against lone adatoms": {"r²SCAN+rVV10": 0.35, "PBEsol": 0.28, "rev-vdW-DF2": 0.59, "HSE06+D3(BJ)": 0.27}, "energy per atom over the bulk metal": {"r²SCAN+rVV10": 2.6, "PBEsol": 2.34, "rev-vdW-DF2": 2.44}, "binding per atom, against free atoms": {"r²SCAN+rVV10": 5.36, "PBEsol": 6.45, "rev-vdW-DF2": 5.65, "HSE06+D3(BJ)": 4.86}}, "agreement_on_the_sign": {"binding per atom, against lone adatoms": "all 4 methods agree"}, "structures_in_r²SCAN+rVV10": {"surface_cell_ang": [[10.87, 0.0], [0.0, 10.87]], "lowest": {"shape": "a line", "distances_between_neighbours_ang": [2.27], "each_atom's_nearest_in_the_slab_ang": ["H 1.65, H 1.65, Si 2.50, Si 2.50, Si 2.60", "H 1.65, H 1.65, Si 2.50, Si 2.50, Si 2.60"], "heights_over_the_clean_slab's_highest_atom_but_H_ang": [1.03, 1.03], "slab_bonds_parted": {"H–Si": 4}, "largest_move_of_a_slab_atom_but_H_ang": 0.24, "bader_charge_e": 0.69, "atoms'_Hirshfeld_moments_muB": [0.0, 0.0], "moment_of_the_cell_muB": 0.0, "highest_filled_and_lowest_empty_level_on_the_mesh_from_the_vacuum_eV": [-5.71, -4.6], "binding_within_the_cluster_lifted_off_and_frozen_eV": 2.67, "binding_of_that_frozen_cluster_to_the_slab_eV": 8.06, "distance_to_its_periodic_image_ang": 9.4, "atoms_from_its_middle_ang": ["Re 0.80 -0.80 0.00", "Re -0.80 0.80 0.00"], "nearest_slab_atoms_ang": ["H -1.60 0.27 1.35", "H -0.27 1.60 1.35", "H 1.60 -0.27 1.35", "H 0.27 -1.60 1.35", "Si -3.04 0.38 -1.02", "Si 0.38 -3.04 -1.02", "Si 3.04 -0.38 -1.02", "Si -0.38 3.04 -1.02", "Si 1.38 -1.38 -2.47", "Si -1.38 1.38 -2.47"]}}, "states_in_HSE06+D3(BJ)": {"lowest": {"moment_of_the_cell_muB": 0.0, "highest_filled_and_lowest_empty_level_on_the_mesh_from_the_vacuum_eV": [-5.89, -4.41]}, "clean slab": {"band_edges_from_the_vacuum_on_a_2x2_mesh_through_Gamma_eV": [-5.43, -3.59]}}, "lone_adatom": {"binding_against_the_free_atom_eV": {"r²SCAN+rVV10": 5.02, "PBEsol": 6.17, "rev-vdW-DF2": 5.05, "HSE06+D3(BJ)": 4.59}, "in_r²SCAN+rVV10": {"each_atom's_nearest_in_the_slab_ang": ["Si 2.35, Si 2.35, Si 2.36, Si 2.36, Si 2.65, Si 2.68"], "heights_over_the_clean_slab's_highest_atom_but_H_ang": [-1.42], "slab_bonds_parted": {"Si–Si": 1}, "largest_move_of_a_slab_atom_but_H_ang": 0.53, "bader_charge_e": -0.99, "atoms'_Hirshfeld_moments_muB": [0.2], "moment_of_the_cell_muB": 1.0, "highest_filled_and_lowest_empty_level_on_the_mesh_from_the_vacuum_eV": [-4.1, -3.86]}}, "free_atom's_unpaired_electrons": {"r²SCAN+rVV10": 5.0, "PBEsol": 5.0, "rev-vdW-DF2": 5.0, "HSE06+D3(BJ)": 5.0}, "bulk_metal_cohesive_energy_eV": {"r²SCAN+rVV10": 7.96, "PBEsol": 8.79, "rev-vdW-DF2": 8.08}, "clean_slab_in_r²SCAN+rVV10": {"band_edges_from_the_vacuum_on_a_2x2_mesh_through_Gamma_eV": [-5.19, -3.77]}, "notes_on_the_results": {"doubts": ["The lone adatom lies 1.4 Å below the slab's highest atom but H, and so in the surface or a hollow of it.", "In r²SCAN+rVV10 the lone adatom has sunk into the surface, while 2 of the 2 atoms of the cluster that the energies use lie over 1.5 Å higher. So its bindings against lone adatoms include the cost of bringing those up, and don't say how atoms bind when they meet on top of the surface.", "On the learned potentials, bonds of the slab parted under 100% of the clusters of four that were let down on it. Such structures are many, so a lower one may well have been missed, for the lone adatom too.", "The program questioned the state or energy of the lowest cluster in HSE06+D3(BJ) (dispersion_reference_change)."]}, "run_times": ["relaxations with a learned potential, and not DFT, 3 runs (81 to 82 atoms): 8 to 19 s each on one shared H100.", "search for a cluster's structures on the learned potential PET-MAD-S v1.6.0, 2 runs (81 to 82 atoms): 461 to 986 s each on 8 vCPUs (AMD EPYC).", "search for a cluster's structures on the learned potential PET-OMat-S v1.0.0, 2 runs (81 to 82 atoms): 522 to 572 s each on 8 vCPUs (AMD EPYC, Intel Xeon).", "r²SCAN+rVV10 points of a first look at a cluster, in the DFT code, 10 runs (81 to 82 atoms): 11 to 15 s each on one H100.", "r²SCAN+rVV10 points of a first look at a cluster (first steps chosen on PET-MAD-S v1.6.0, corrected to them), in the DFT code, 8 runs (81 to 82 atoms): 20 to 41 s each on one H100.", "r²SCAN+rVV10 points of a first look at a cluster (first steps chosen on PET-OMat-S v1.0.0, corrected to them), in the DFT code, 6 runs (81 to 82 atoms): 19 to 46 s each on one H100.", "r²SCAN+rVV10 points that relax a cluster (first steps chosen on PET-OMat-S v1.0.0, corrected to them), in the DFT code (82 atoms): 24 s on one H100.", "r²SCAN+rVV10 points that relax a cluster, with the search for lower states, in the DFT code, 4 runs (81 to 82 atoms): 17 to 23 s each on one H100.", "search for a cluster's structures at the lone adatom's depth, on the learned potential PET-MAD-S v1.6.0, 2 runs (82 atoms): 98 to 108 s each on 16 vCPUs (AMD EPYC).", "search for a cluster's structures at the lone adatom's depth, on the learned potential PET-OMat-S v1.0.0, 2 runs (82 atoms): 68 to 82 s each on 16 vCPUs (AMD EPYC, Intel Xeon).", "PBEsol points that relax a cluster, with the search for lower states, in the DFT code, 3 runs (81 to 82 atoms): 15 to 17 s each on one H100.", "rev-vdW-DF2 points that relax a cluster, with the search for lower states, in the DFT code, 3 runs (81 to 82 atoms): 17 to 24 s each on one H100.", "HSE06+D3(BJ) single point of a cluster on its slab, with the search for lower states, in the DFT code, 3 runs (81 to 82 atoms): 28 to 34 s each on one H100.", "r²SCAN+rVV10 single points of a cluster lifted off its slab, with the search for lower states, in the DFT code (2 atoms): 18 s on one H100.", "r²SCAN+rVV10 relaxation of a clean slab (80 atoms): 55 s on 16 vCPUs (AMD EPYC).", "test of whether clusters break a slab's bonds, on the learned potential PET-MAD-S v1.6.0 (84 atoms): 247 s on 4 vCPUs (AMD EPYC).", "test of whether clusters break a slab's bonds, on the learned potential PET-OMat-S v1.0.0 (84 atoms): 194 s on 4 vCPUs (AMD EPYC).", "drawing of a cluster's random starts, 5 runs (81 to 83 atoms): 3 to 4 s each on 4 vCPUs (AMD EPYC, Intel Xeon).", "r²SCAN+rVV10 points that relax a cluster, in the DFT code, 2 runs (81 atoms): 9 to 13 s each on one H100.", "r²SCAN+rVV10 points that relax a cluster (first steps chosen on PET-MAD-S v1.6.0, corrected to them), in the DFT code (81 atoms): 39 s on one H100.", "PBEsol relaxation of a clean slab, 2 runs (80 atoms): 13 to 35 s each on 16 vCPUs (AMD EPYC).", "rev-vdW-DF2 relaxation of a clean slab, 2 runs (80 atoms): 22 to 52 s each on 16 vCPUs (AMD EPYC).", "r²SCAN+rVV10 single point of a clean slab, with the search for lower states, in the DFT code (80 atoms): 62 s on 16 vCPUs (AMD EPYC).", "r²SCAN+rVV10 states of a free atom in the DFT code (1 atoms): 32 s on 8 vCPUs (AMD EPYC).", "r²SCAN+rVV10 relaxation of a bulk metal in the DFT code (2 atoms): 18 s on 8 vCPUs (AMD EPYC).", "r²SCAN+rVV10 single point of a clean slab, for its band edges, in the DFT code (80 atoms): 10 s on one H200.", "PBEsol single point of a clean slab, with the search for lower states, in the DFT code (80 atoms): 42 s on 16 vCPUs (AMD EPYC).", "PBEsol states of a free atom in the DFT code (1 atoms): 14 s on 8 vCPUs (AMD EPYC).", "PBEsol relaxation of a bulk metal in the DFT code (2 atoms): 11 s on 8 vCPUs (AMD EPYC).", "rev-vdW-DF2 single point of a clean slab, with the search for lower states, in the DFT code (80 atoms): 49 s on 16 vCPUs (AMD EPYC).", "rev-vdW-DF2 states of a free atom in the DFT code (1 atoms): 25 s on 8 vCPUs (AMD EPYC).", "rev-vdW-DF2 relaxation of a bulk metal in the DFT code (2 atoms): 15 s on 8 vCPUs (AMD EPYC).", "HSE06+D3(BJ) single point of a clean slab, with the search for lower states, in the DFT code (80 atoms): 26 s on one H200.", "HSE06+D3(BJ) states of a free atom in the DFT code (1 atoms): 29 s on 8 vCPUs (AMD EPYC).", "HSE06+D3(BJ) single point of a clean slab, for its band edges, in the DFT code (80 atoms): 11 s on one H100."]}